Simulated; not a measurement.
{"reaction": "In(CH3)3 + PH3 → In(CH3)2(PH2) + CH4", "what": "Protolysis in the gas: the PH2 of PH3 takes the place of CH3 on In, and that leaves with its H.", "about": "One reaction of two uncharged molecules in the gas. The first is a precursor for atomic layer or chemical vapour deposition, a fragment of one or the product of its earlier exchanges, and the other a co-reactant, etchant, by-product or radical that it may meet. Such reactions run where doses overlap, and are only analogues of those on a surface. The reaction was listed by rule, so the same pair may react faster in another way, and its molecules may never have been made. Each is taken as a monomer, though some, such as BH3 and many of Al's, dimerise. Formulas show which atoms are joined, and no multiple bonds.", "method": {"program": "PySCF 2.15.1, in Gaussian basis sets with density fitting. Elements beyond Kr have scalar-relativistic core potentials, and lighter ones no relativity.", "search": "The learned potential OrbMol-v2 searched each molecule's shapes, conformers and spins. It sought the path from random guesses with the bonds half made, and by drawing the free molecules together, and followed each saddle down on both sides. Isomers of one complex are taken to interconvert freely.", "structures": "The lowest few forms of each molecule and the lowest path's saddles were relaxed in ωB97X-D3(BJ), in def2-TZVP with def2-SVP on C and H. So were that path's intermediates, and the reactants' complex and the deepest one where the potential binds them by over 34 kJ/mol, in one whole spin. That functional also gave the harmonic vibrations (by finite differences), the dipoles, the Mayer bond orders and the Hirshfeld charges, whose free atoms are spherical, spin-restricted Hartree–Fock ones.", "energies": "Single points on those structures in def2-TZVPD, with no counterpoise correction. ωB97M-V is the main method, and each molecule has the spin that is lowest in it. Open shells are unrestricted, and so is a singlet saddle, pair's complex or molecule with a partly filled d shell, where ωB97X-D3(BJ) finds that lower. Those states were tested for stability only in that functional, from which the others start. The d⁰ molecules of Cr, Ru and Os were tested too, unless a doubt says otherwise, but are taken as open shells only where all four functionals prefer that by 8 kJ/mol or more, since exact exchange favours it. Other singlet molecules are restricted and untested. r²SCAN has no exact exchange, and usually puts barriers too low. Spin–orbit coupling is left out, but for the levels of free O, OH and halogen atoms, which are from separate first-order PBE0 runs in our DFT code.", "CCSD(T)": "On restricted Hartree–Fock orbitals with a frozen core, in def2-TZVPP, plus MP2's change on going to def2-QZVPP. It isn't extrapolated to a complete basis. Transition metals' outer s and p shells, and the d shells of Ga to Br and In to I, are correlated in these valence bases with no counterpoise correction, which overbinds their saddles and complexes (by up to 26 kJ/mol, or 39%, in a few tests in MP2).", "thermal_terms": "Ideal gases at 1 bar, of rigid rotors with unscaled harmonic vibrations, each in one conformer. The entropy of modes under about 100 cm⁻¹ is damped by Grimme's formula. All the methods share these terms.", "rates": "Transition-state theory from the free reactants over each saddle, with Eckart's tunnelling. That is in series with their meeting, as hard spheres 5 Å across, and with the products' parting, by detailed balance with such a meeting (or for a single product, with its falling apart at kT/h). They're forward rates, in the limit of high pressure, with any complex in a steady state. An error of 10 kJ/mol changes one eightfold at 300 °C. The shared entropies' error can be tenfold too, and isn't in the spread."}, "known_errors": ["Against measurements on small molecules, ωB97M-V missed three of our five marks. Its reaction enthalpies are off by 7 kJ/mol on average (8%) in 27 cases with no transition metal, which passed, and by 20 (24%) in 14 with one, which missed. Its 16 rates of abstraction are off threefold on average, which passed. Its 12 other rates are off twentyfold, and their changes between like cases by 106%, which missed. The worst are its only two of transition metals: Ti(NMe2)4 with NH3 is ten million times too slow, for no known reason, and Fe(CO)4 with H2, which changes spin, 20,000 times too fast. Its 20 activation energies are off by 7 kJ/mol (42%), which missed. In that order CCSD(T), which lacks that Ti case, is off by 6%, 16%, elevenfold, eightfold and 21%. Four more cases have no calculated rate. Nearly all the rates are of silanes and germanes, and none is of Mo, W, Ru, Rh or Ir, nor of an exchange between centres, a silylation, an addition to an oxo or a transfer of O.", "In 47 random cases with a rate, most of them small, a separate search from other random starts gave one over ten times higher in 1 (2%), by 300,000 times, and over ten times lower in 2.", "DFT refines only the potential's lowest saddle for a stage, unless that fails. "], "molecules": {"In(CH3)3": {"spin": "singlet", "reacting_bonds": ["In–C 2.15 Å, order 1.03"], "charges_e": ["In +0.60"], "dipole_D": 0.01, "symmetry_number": 6}, "PH3": {"spin": "singlet", "reacting_bonds": ["H–P 1.42 Å, order 0.98"], "dipole_D": 0.72, "symmetry_number": 3}, "In(CH3)2(PH2)": {"spin": "singlet", "reacting_bonds": ["In–P 2.48 Å, order 1.02"], "charges_e": ["In +0.54"], "dipole_D": 1.68, "symmetry_number": 1}, "CH4": {"spin": "singlet", "reacting_bonds": ["H–C 1.10 Å, order 1.00"], "dipole_D": 0.0, "symmetry_number": 12}}, "reaction_enthalpy_at_298_K_kJ_mol": {"ωB97M-V": -75.7, "PW6B95-D3(BJ)": -82.9, "PBE0-D3(BJ)": -84.0, "r²SCAN-D4": -84.2, "CCSD(T)": -76.1, "range": "8.5 kJ/mol, 11% of their mean size", "signs": "agree"}, "of_which_zero_point_kJ_mol": 7.8, "reaction_entropy_at_298_K_J_mol_K": -9.7, "ωB97M-V_reaction_free_energy_at_1_bar_kJ_mol": {"100 °C": -72.2, "200 °C": -71.4, "300 °C": -70.6, "400 °C": -69.8}, "paths": [{"whole_spin": "singlet", "tries": 128, "path": "The lowest found. A lower one may exist.", "stages": [{"saddle_between": "the reactants' complex and the products' complex, by descents on the potential, whose saddle is like this one", "imaginary_mode_cm-1": "1447i", "enthalpy_over_the_free_reactants_at_298_K_kJ_mol": {"ωB97M-V": 116.8, "PW6B95-D3(BJ)": 106.7, "PBE0-D3(BJ)": 91.2, "r²SCAN-D4": 83.8, "CCSD(T)": 107.6, "range": "33.0 kJ/mol, 33% of their mean size", "signs": "agree"}, "of_which_zero_point_kJ_mol": 0.4, "entropy_at_298_K_J_mol_K": -153.8, "parting": ["In–C 2.37 Å, order 0.57", "H–P 1.76 Å, order 0.52"], "forming": ["In–P 2.72 Å, order 0.40", "H–C 1.54 Å, order 0.33"], "other_bonds_between_the_two": ["In–H 1.94 Å, order 0.13"], "charge_on_the_first_reactants_atoms_e": 0.08, "structure_Å": "In 0.00 0.00 0.00; C 2.26 -0.71 0.03; H 3.04 -0.11 -0.46; H 2.49 -1.78 -0.08; H 2.32 -0.48 1.11; C 0.03 2.13 -0.05; H 0.25 2.54 0.95; H -0.93 2.53 -0.39; H 0.82 2.46 -0.74; C -1.15 -1.62 0.76; H -1.09 -1.66 1.86; H -0.75 -2.57 0.36; H -2.20 -1.53 0.47; P 0.29 -0.65 -2.63; H 1.35 -0.68 -1.21; H 0.76 -1.97 -2.81; H 1.39 0.01 -3.24"}], "lowest_complexes_found": [{"what": "the reactants' complex", "enthalpy_over_the_free_reactants_at_298_K_kJ_mol": {"ωB97M-V": -26.5, "PW6B95-D3(BJ)": -24.9, "PBE0-D3(BJ)": -31.1, "r²SCAN-D4": -30.6, "range": "6.2 kJ/mol, 22% of their mean size", "signs": "agree"}, "entropy_at_298_K_J_mol_K": -141.8, "parting": ["In–C 2.17 Å, order 1.03", "H–P 1.41 Å, order 0.97"], "forming": ["In–P 2.79 Å, order 0.25", "H–C 4.13 Å, order 0.00"], "charge_on_the_first_reactants_atoms_e": -0.22}]}], "rates": {"°C": [100, 200, 300, 400], "log10_rate_constant_cm3_per_molecule_and_s": {"ωB97M-V": [-30.0, -26.7, -24.4, -22.8], "PW6B95-D3(BJ)": [-28.6, -25.6, -23.5, -22.0], "PBE0-D3(BJ)": [-26.5, -23.9, -22.1, -20.8], "r²SCAN-D4": [-25.5, -23.1, -21.4, -20.2], "CCSD(T)": [-28.8, -25.7, -23.6, -22.1], "range": [4.5, 3.6, 3.0, 2.6]}, "ωB97M-V_log10_chance_per_collision": [-20.7, -17.4, -15.2, -13.5], "ωB97M-V_limited_at_300_°C_by": "a saddle", "ωB97M-V_tunnelling_factor_at_the_highest_saddle": [5.8, 2.6, 1.9, 1.5]}, "run_times": ["search over shapes, conformers and spins, with the learned potential OrbMol-v2, 4 runs (4 to 13 atoms): 9 to 24 s each on 4 vCPUs (AMD EPYC, Intel Xeon).", "ωB97X-D3(BJ) relaxations and vibrations, and single points in four functionals, in PySCF, 3 runs (4 to 13 atoms): 15 to 356 s each on 4 vCPUs (AMD EPYC).", "ωB97X-D3(BJ) relaxations and vibrations, and single points in four functionals, in PySCF (12 atoms): 343 s on 8 vCPUs (AMD EPYC).", "search for a reaction's path, with the learned potential OrbMol-v2, 2 runs (17 atoms): 395 to 718 s each on 16 vCPUs (AMD EPYC).", "ωB97X-D3(BJ) saddle search and vibrations, and single points in four functionals, in PySCF (17 atoms): 506 s on 8 vCPUs (AMD EPYC).", "ωB97X-D3(BJ) relaxation of a complex, its vibrations, and single points in four functionals, in PySCF (17 atoms): 446 s on 8 vCPUs (Intel Xeon).", "CCSD(T) in a triple-zeta basis, and MP2 in that and a quadruple-zeta one, in PySCF (17 atoms): 2,349 s on 16 vCPUs (AMD EPYC).", "CCSD(T) in a triple-zeta basis, and MP2 in that and a quadruple-zeta one, in PySCF, 2 runs (12 to 13 atoms): 517 to 851 s each on 8 vCPUs (AMD EPYC).", "CCSD(T) in a triple-zeta basis, and MP2 in that and a quadruple-zeta one, in PySCF, 2 runs (4 to 5 atoms): 7 s each on 4 vCPUs (AMD EPYC)."]}